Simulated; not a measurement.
{"formula": "MoNi9Si2", "space_group": "P4/mmm", "property": "plasma frequency and Fermi velocity", "method": {"name": "r²SCAN", "program": "The DFT code and BoltzTraP2 26.3.1", "known_error": "In our tests on 28 metals, its plasma frequencies missed the measured ones by 13% in the median and were mostly too high, most of all in the magnets Fe and FeSn, at 1.7 and 2.6 times the measured."}, "notes": ["BoltzTraP2 interpolated the bands from 371 irreducible k-points. The sums over the Fermi surface are at 300 K, without spin–orbit coupling. The plasma frequency is Drude's, unscreened. All electrons are taken to have one mean free path λ, which isn't calculated. Correlations that make electrons heavier are left out."], "structure": {"cell": {"a": 3.515, "c": 10.511}, "sites": [["Mo", "1a", 0, 0, 0], ["Ni", "1c", 0.5, 0.5, 0], ["Ni", "2e", 0, 0.5, 0.5], ["Ni", "2h", 0.5, 0.5, 0.3362], ["Ni", "4i", 0, 0.5, 0.1731], ["Si", "2g", 0, 0, 0.3408]], "relaxed_in": "r²SCAN", "starting_structure": "a guess, made by putting other elements into a structure that a learned potential had relaxed, and scaling its cell"}, "values": {"plasma_frequency_eV": 2.53, "rms_fermi_velocity_1e5_m_per_s": 1.99, "resistivity_times_mean_free_path_1e-16_ohm_m2": 16.6, "lowest_plasma_frequency_eV": 1.54, "highest_plasma_frequency_eV": 2.91, "resistivity_times_mean_free_path_along_best_axis_1e-16_ohm_m2": 12.9, "resistivity_times_mean_free_path_along_worst_axis_1e-16_ohm_m2": 39.7}, "ground_state": {"method": "r²SCAN", "program": "dft", "energy_above_hull_meV_per_atom": 50, "magnetic_order": "none"}, "notes_on_the_results": {"notes": ["The plasma frequency is 2.91 eV in the ab plane and 1.54 along c, with a root mean square of 2.53. On their own k-mesh, these sums have 0.67 states per eV and atom at the Fermi level.", "The resistivity times λ is 12.9 × 10⁻¹⁶ Ω m² in the ab plane and 39.7 along c, with a harmonic mean of 16.6."]}, "run_times": {"this_property": ["r²SCAN single point with band energies (12 atoms, 384 k-points, bands at 72 k-points): 29 s on 4 vCPUs (Intel Xeon).", "r²SCAN single point with band energies, 4 runs (12 atoms, 384 k-points): from 7 s (bands at 164 k-points) to 23 s (bands at 320 k-points) on 16 vCPUs, summing to 55 s.", "BoltzTraP2, band interpolation and Boltzmann transport, 3 runs (12 atoms, 12 bands): from 7 s (72 irreducible k-points) to 9 s (371 irreducible k-points) on 4 vCPUs (AMD EPYC), summing to 23 s.", "Together these used 18 vCPU-minutes."]}}